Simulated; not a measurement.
{"kind": "a ferroelectric domain wall in a random alloy", "material": "Al₀.₆₆₇Sc₀.₁₆₇B₀.₁₆₇N", "phase": "wurtzite (P6₃mc), whose non-polar parent has flat hexagonal layers. That phase is assumed, and needn't be the stable one, nor switch in practice", "condition": "on its own relaxed lattice", "wall": "180° wall on (11-20), the armchair inversion boundary", "method": "Plane-wave PAW DFT at 0 K, with no applied field and no zero-point energy, in the DFT code, whose builds are named with the runs below. The main method is r²SCAN+rVV10, on whose forces the structures were relaxed. The periodic cell has 240 sites and two walls, and is 24 Å long. The learned potential PET-MAD proposed some starts and steps.", "no_result": "On relaxing in r²SCAN+rVV10, even a single domain didn't stay polar throughout. In its two polarities, 1 and 0 of its 60 rows went nearly halfway to reversing, or further.", "run_times": ["r²SCAN+rVV10 relaxation of the unit cell, with starts or steps proposed by the learned potential PET-MAD, and its Berry phases (4 atoms): 26 s on 8 vCPUs (AMD EPYC).", "r²SCAN+rVV10 relaxations and elastic bands of a clean wall in the DFT code, with starts or steps proposed by the learned potential PET-MAD (60 atoms): 322 s on 8 vCPUs (AMD EPYC).", "r²SCAN+rVV10 single points, with a search for lower electronic states (60 atoms): 61 s on 8 vCPUs (AMD EPYC).", "r²SCAN+rVV10 relaxations of the alloy's two single domains, in the DFT code, with starts or steps proposed by the learned potential PET-MAD (240 atoms): 635 s on 16 vCPUs (AMD EPYC 9R45)."]}